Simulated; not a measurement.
{"formula": "Ag2UO2(PO4)2", "space_group": "C2/m", "property": "band gap", "method": {"name": "HSE06, without phonons or spin–orbit coupling, but for the values that name the coupling", "program": "dft", "known_error": "We have no test on such magnets, and in our tests on 44 magnetic insulators of 3d metals HSE06 missed the measured gap by 0.7 eV on average."}, "notes": ["Whether the gap is direct is judged in the zone of the magnetic cell, which is twice as large as the crystal's primitive cell and folds its bands.", "That is with the moments along c, and is only an estimate, since a magnet's band edges may be other states in the two methods.", "The remaining notes are on the crystal's structure and ground state.", "r²SCAN can choose the wrong magnetic order, or give one to a crystal that really has none."], "values": {"band_gap_eV": 2.18, "gap_type": "indirect", "least_direct_gap_eV": 2.3, "band_gap_with_spin_orbit_eV": 2.18, "sizes_of_the_largest_moments_within_atomic_spheres_μB": {"Ag": 0.55}}, "structure": {"cell": {"a": 14.067, "b": 6.13, "c": 5.293, "beta": 105.11}, "sites": [["Ag", "4e", 0.25, 0.25, 0], ["U", "2c", 0, 0, 0.5], ["P", "4i", 0.3567, 0, 0.5736], ["O", "4i", 0.0849, 0, 0.8186], ["O", "4i", 0.2877, 0, 0.2895], ["O", "4i", 0.2891, 0, 0.7652], ["O", "8j", 0.0838, 0.2901, 0.3833]], "relaxed_in": "r²SCAN", "starting_structure": "a guess, made by putting other elements into another crystal's structure, and relaxing or resizing it with learned potentials"}, "ground_state": {"method": "r²SCAN", "program": "dft", "energy_above_hull_meV_per_atom": 0, "band_gap_eV": 0.73, "band_gap_with_spin_orbit_eV": 0.73, "magnetic_order": "antiferromagnetic"}, "notes_on_the_results": {"notes": ["Spin–orbit coupling doesn't change the gap in r²SCAN on this structure, and so is taken not to change HSE06's."]}, "run_times": {"this_property": ["HSE06 single point with band energies (30 atoms, 24 k-points, bands at 3 k-points, spin-polarised): 9.2 min on 16 vCPUs (AMD EPYC)."]}}